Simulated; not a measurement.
{"reaction": "MoO2Br2 + cyclo[OSiH2OSiH2OSiH2] → MoO2(OSiH2OSiH2OSiH2Br)Br", "site": "cyclo[OSiH2OSiH2OSiH2] stands for a siloxane ring of three Si. The surface is silica.", "what": "Exchange, which opens the ring. It breaks Mo–Br and Si–O, and makes Mo–O and Si–Br.", "about": "In area-selective deposition, unwanted growth often starts at a few sites or flaws of the surface that should stay bare. This is one first reaction at such a site, of a precursor, a fragment of one, an inhibitor, a co-reactant or a by-product. The second reactant is a small molecule that stands for one site of a surface, and its other groups only cap the bonds that would go on into the solid. It's free in the gas, so it lacks the solid's stiffness, crowding and neighbouring sites, and a cap that bends round and binds can set a value or a trend. Each molecule is taken as a monomer, though some dimerise, as many of Al's do. The entropies and rates are those of two free molecules, so they don't give a chance of sticking to a surface. The reaction was listed by rule, so the same pair may react faster in another way, and its molecules may never have been made. A complex may be held by a cap, and needn't be the lowest. Formulas show which atoms were joined at the start, and no multiple bonds.", "method": {"program": "PySCF 2.15.1, in Gaussian basis sets with density fitting. Elements beyond Kr have scalar-relativistic core potentials, and lighter ones no relativity.", "search": "The learned potential OrbMol-v2 searched each molecule's shapes, conformers and spins. It sought the path from random guesses with the bonds half made, and by drawing the free molecules together, and followed each saddle down on both sides. Isomers of one complex are taken to interconvert freely.", "structures": "The lowest few forms of each molecule and the lowest path's saddles were relaxed in ωB97X-D3(BJ), in def2-TZVP with def2-SVP on C and H. So were that path's intermediates, and the reactants' complex and the deepest one where the potential binds them by over 34 kJ/mol, in one whole spin. That functional also gave the harmonic vibrations (by finite differences), the dipoles, the Mayer bond orders and the Hirshfeld charges, whose free atoms are spherical, spin-restricted Hartree–Fock ones.", "energies": "Single points on those structures in def2-TZVPD, with no counterpoise correction. ωB97M-V is the main method, and each molecule has the spin that is lowest in it. Open shells are unrestricted, and so is a singlet saddle, pair's complex or molecule with a partly filled d shell, where ωB97X-D3(BJ) finds that lower. Those states were tested for stability only in that functional, from which the others start. The d⁰ molecules of Cr, Ru and Os were tested too, unless a doubt says otherwise, but are taken as open shells only where all four functionals prefer that by 8 kJ/mol or more, since exact exchange favours it. Other singlet molecules are restricted and untested. r²SCAN has no exact exchange, and usually puts barriers too low. Spin–orbit coupling is left out, but for the levels of free O, OH and halogen atoms, which are from separate first-order PBE0 runs in our DFT code.", "thermal_terms": "Ideal gases at 1 bar, of rigid rotors with unscaled harmonic vibrations, each in one conformer. The entropy of modes under about 100 cm⁻¹ is damped by Grimme's formula. All the methods share these terms.", "rates": "Transition-state theory from the free reactants over each saddle, with Eckart's tunnelling. That is in series with their meeting, as hard spheres 5 Å across, and with the products' parting, by detailed balance with such a meeting (or for a single product, with its falling apart at kT/h). They're forward rates, in the limit of high pressure, with any complex in a steady state. An error of 10 kJ/mol changes one eightfold at 300 °C. The shared entropies' error can be tenfold too, and isn't in the spread."}, "known_errors": ["Against measurements on small molecules, ωB97M-V missed three of our five marks. Its reaction enthalpies are off by 7 kJ/mol on average (8%) in 27 cases with no transition metal, which passed, and by 20 (24%) in 14 with one, which missed. Its 16 rates of abstraction are off threefold on average, which passed. Its 12 other rates are off twentyfold, and their changes between like cases by 106%, which missed. The worst are its only two of transition metals: Ti(NMe2)4 with NH3 is ten million times too slow, for no known reason, and Fe(CO)4 with H2, which changes spin, 20,000 times too fast. Its 20 activation energies are off by 7 kJ/mol (42%), which missed. In that order CCSD(T), which lacks that Ti case, is off by 6%, 16%, elevenfold, eightfold and 21%. Four more cases have no calculated rate. Nearly all the rates are of silanes and germanes, and none is of Mo, W, Ru, Rh or Ir, nor of an exchange between centres, a silylation, an addition to an oxo or a transfer of O.", "In 47 random cases with a rate, most of them small, a separate search from other random starts gave one over ten times higher in 1 (2%), by 300,000 times, and over ten times lower in 2.", "DFT refines only the potential's lowest saddle for a stage, unless that fails. ", "No site's model was checked against a measurement on a surface. So a small difference between two sites may be chance."], "molecules": {"MoO2Br2": {"spin": "singlet", "reacting_bonds": ["Mo–Br 2.38 Å, order 1.03"], "charges_e": ["Mo +0.83"], "dipole_D": 1.25, "symmetry_number": 2}, "cyclo[OSiH2OSiH2OSiH2]": {"spin": "singlet", "reacting_bonds": ["Si–O 1.64 Å, order 1.11"], "charges_e": ["Si +0.51"], "dipole_D": 0.0, "symmetry_number": 6}, "MoO2(OSiH2OSiH2OSiH2Br)Br": {"spin": "singlet", "reacting_bonds": ["Mo–O 1.85 Å, order 0.88", "Si–Br 2.23 Å, order 1.05"], "charges_e": ["Mo +0.91", "Si +0.41"], "dipole_D": 2.15, "symmetry_number": 1}}, "the_parted_bond_in_the_product": "Mo–Br 3.48 Å, order 0.12", "reaction_enthalpy_at_298_K_kJ_mol": {"ωB97M-V": -9.6, "PW6B95-D3(BJ)": -12.5, "PBE0-D3(BJ)": -10.7, "r²SCAN-D4": -5.7, "range": "6.8 kJ/mol, 71% of their mean size", "signs": "agree"}, "of_which_zero_point_kJ_mol": 1.9, "reaction_entropy_at_298_K_J_mol_K": -157.9, "ωB97M-V_reaction_free_energy_at_1_bar_kJ_mol": {"100 °C": 50.4, "200 °C": 67.5, "300 °C": 84.6, "400 °C": 101.5}, "paths": [{"whole_spin": "singlet", "tries": 128, "path": "The lowest found. A lower one may exist.", "stages": [{"saddle_between": "the reactants' complex and the product, by descents on the potential, whose saddle is like this one", "imaginary_mode_cm-1": "64i", "enthalpy_over_the_free_reactants_at_298_K_kJ_mol": {"ωB97M-V": 83.9, "PW6B95-D3(BJ)": 82.0, "PBE0-D3(BJ)": 79.9, "r²SCAN-D4": 87.1, "range": "7.2 kJ/mol, 9% of their mean size", "signs": "agree"}, "of_which_zero_point_kJ_mol": 2.6, "entropy_at_298_K_J_mol_K": -180.7, "parting": ["Mo–Br 2.62 Å, order 0.61", "Si–O 1.97 Å, order 0.50"], "forming": ["Mo–O 2.05 Å, order 0.44", "Si–Br 2.42 Å, order 0.70"], "charge_on_the_first_reactants_atoms_e": 0.07, "structure_Å": "Mo 0.00 0.00 0.00; Br -2.41 0.31 0.11; Br -0.68 -1.73 -1.85; O 0.51 1.58 -0.13; O 0.34 -0.52 1.54; O 2.71 -2.94 -1.71; Si 4.03 -2.74 -0.77; H 5.21 -3.33 -1.43; H 3.78 -3.34 0.56; O 4.27 -1.12 -0.62; Si 3.13 0.04 -0.53; H 3.39 1.10 -1.52; H 3.01 0.56 0.85; O 1.68 -0.73 -0.91; Si 1.64 -1.95 -2.47; H 2.18 -0.81 -3.24; H 1.15 -2.89 -3.50"}]}], "rates": {"°C": [100, 200, 300, 400], "log10_rate_constant_cm3_per_molecule_and_s": {"ωB97M-V": [-27.6, -25.0, -23.2, -22.0], "PW6B95-D3(BJ)": [-27.4, -24.8, -23.1, -21.8], "PBE0-D3(BJ)": [-27.1, -24.6, -22.9, -21.7], "r²SCAN-D4": [-28.1, -25.4, -23.5, -22.2], "range": [1.0, 0.8, 0.6, 0.5]}, "ωB97M-V_log10_chance_per_collision": [-18.0, -15.4, -13.7, -12.5], "ωB97M-V_limited_at_300_°C_by": "a saddle", "ωB97M-V_tunnelling_factor_at_the_highest_saddle": [1.0, 1.0, 1.0, 1.0]}, "run_times": ["search over shapes, conformers and spins, with the learned potential OrbMol-v2, 3 runs (5 to 17 atoms): 17 to 101 s each on 4 vCPUs (AMD EPYC, Intel Xeon).", "ωB97X-D3(BJ) relaxations and vibrations, and single points in four functionals, in PySCF, 2 runs (5 to 12 atoms): 280 to 376 s each on 8 vCPUs (AMD EPYC).", "ωB97X-D3(BJ) relaxations and vibrations, and single points in four functionals, in PySCF (17 atoms): 4,208 s on 32 vCPUs (Intel Xeon).", "search for a reaction's path, with the learned potential OrbMol-v2, 2 runs (17 atoms): 279 to 293 s each on 16 vCPUs (Intel Xeon).", "ωB97X-D3(BJ) saddle search and vibrations, and single points in four functionals, in PySCF (17 atoms): 1,462 s on 32 vCPUs (AMD EPYC)."]}